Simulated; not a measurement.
{"step": "SiCl2(CH3)2* → SiCl2CH3* + CH3*", "face": "W(110)", "method": "r²SCAN+rVV10 single points in two plane-wave PAW programs, our DFT code and VASP 6.6.1 (at 600 eV, mostly on its GW or hard potentials, with real-space projectors and from a rough start in RPBE), on a saddle and the minima on its two sides, as rev-vdW-DF2 made them from a learned potential's path. They share the slab of 64 atoms, the k-mesh and the smearing. Both values are without spin, so that they can be compared. rev-vdW-DF2 found no moment at the saddle, though r²SCAN may have a lower, magnetic state. The minima needn't be the lowest states of the reactants and products, and a star marks what is adsorbed. This tests the programs, and says nothing of the functional's own error.", "bonded": {"before": "Cl to 1 W", "top": "C to 1 W (×2); H to 1 W (×2); Si to 2 W; Cl to 1 W", "after": "C to 1 W; H to 1 W (×2); Si to 3 W; C to 2 W; Cl to 1 W"}, "top_above_the_minimum_before_it_eV": {"our DFT code": 0.574, "VASP": 0.578, "difference": "0.004 eV, 0.7% of their mean size"}, "top_above_the_minimum_after_it_eV": {"our DFT code": 1.373, "VASP": 1.382, "difference": "0.009 eV, 0.7% of their mean size"}, "run_times": ["r²SCAN+rVV10 single point on a slab in our DFT code, with a search for lower electronic states, 3 runs (75 atoms): 187 to 232 s each on 16 vCPUs (AMD EPYC)."]}